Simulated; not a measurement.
{"material": "Pm-3m LaSn₃(111) on P3m1 CuScS₂(11-20)", "family": "metals on semiconductors and insulators", "design": {"substrate": "CuScS2", "film": "LaSn3", "fit": 1}, "method": "One abrupt interface between two stoichiometric slabs in vacuum, at 0 K, with the film strained to the substrate. Indices are on the axes of each space group's standard setting. Each crystal was relaxed beforehand in r²SCAN+rVV10 in VASP. The learned potential PET-MAD ranked its faces and endings, and with D3 chose the arrangement, and but for magnetic metals and some other magnets set the film's thinning and inner displacements and each slab's far face, which DFT holds as they are. r²SCAN+rVV10 in our DFT code (PAW, 480 eV, dipole correction) relaxed up to 6 Å on each side of the interface, and the same atoms of each slab alone, for up to three pairs of endings. The values are those of the pair with the highest work of separation less the cost of its two cuts, which is the potential's less what the bare slabs gain in DFT. Band edges are those of the unstrained bulk crystals in HSE06, plus any spin–orbit shift from r²SCAN in VASP, lined up by the atoms' potentials in each slab's middle, and followed to the interface along any field there.", "check_against_measurements": {"summary": "The barriers were compared with published measurements on 249 pairs, whatever face was measured and with a pair's two barriers related by its measured gap, and were 0.45 eV off for electrons and 0.53 for holes (root mean square), with the largest misses on wide gaps. Their differences between two substrates under one metal beat predicting none, though for electrons only narrowly without the gaps of over 5 eV, but those between two metals on one substrate didn't: they were 0.44 eV off against 0.38, though 70% of those measured at 0.2 eV or more had the right sign. The works were compared with those of 62 pairs, mostly from liquid drops on ceramics or glass and then raised by 28% (the median by which the solid metals' calculated surface energies exceed their liquids' measured surface tensions), and were 0.76 J/m² too high on average, most of all on nitrides, SiC and diamond, and their differences were worse than predicting none (1.04 against 0.54 J/m²). The dipole is unchecked. Where two metals' barriers were calculated to differ by 0.65 eV or more, the measured difference was typically a third of that, so a ranking of metals is the calculation's, and may not hold in real contacts. The 25 electron barriers that were calculated at 0.6 eV or less, with 1.5 eV or more for holes, were 0.5 eV too low on average. About a fifth of the library was added after this comparison: most of its magnets, ordered alloys and semimetals, every crystal of over 24 atoms, and those with Pr, Nd or a noble gas. Eleven electron barriers with those metals, seven of them Cr's, were then 0.77 eV off, or 0.43 without Cr on BN, which was 2.2 eV too low. Three more were stopped unfinished.", "properties": {"electron barrier": {"bar": "missed, with an error in a change of substrate of 0.63 eV, against a bar of 0.40 and 1.31 for predicting no change", "least_change_taken_as_resolved": "0.65 eV"}, "hole barrier": {"bar": "missed, with an error in a change of substrate of 0.80 eV, against a bar of 0.40 and 1.71 for predicting no change", "least_change_taken_as_resolved": "0.8 eV"}}, "failed": {"a barrier's change between two metals on one substrate": "an error of 0.44 eV, against a bar of 0.40 and 0.38 for predicting no change", "work of separation": "an error in a change of 1.04 J/m², against a bar of 0.45 and 0.54 for predicting no change"}}, "known_limit": "Against measurements of liquid metals on crystals with a gap, this method's works of separation did worse than predicting no change. They are those of ideal, clean faces, and can be many times the measured ones, above all on diamond, SiC and nitrides.", "warnings": ["Nothing tests how far the two crystals would react in time, or whether this interface could be grown. Other faces, endings or oxygen contents can give very different values."], "substrate": {"formula": "CuScS2", "space_group": "P3m1", "lattice_lengths_A": [3.725, 3.725, 5.982], "face": "(11-20)", "cells_in_the_ending": 1, "outer_planes_before_relaxing": "CuScS₂, CuScS₂ at 1.9 Å", "on_the_relaxed_bare_face": "each element's outermost atom lies at a depth of 0.0 Å for S, 0.4 Å for Sc and 0.6 Å for Cu", "hse06_gap_eV": 1.85, "r2scan_rvv10_gap_without_spin_orbit_coupling_eV": 1.05, "spin_orbit_coupling_included": true, "bare_ionisation_energy_eV": 5.45, "bare_electron_affinity_eV": 3.61}, "film": {"formula": "LaSn3", "space_group": "Pm-3m", "lattice_lengths_A": [4.781, 4.781, 4.781], "face": "(111)", "cells_in_the_ending": 1, "outer_planes_before_relaxing": "LaSn₃, LaSn₃ at 2.8 Å", "on_the_relaxed_bare_face": "each element's outermost atom lies at a depth of 0.0 Å for Sn and 0.3 Å for La", "note": "The lattice lengths are the unstrained crystal's, and the bare levels the strained film's.", "bare_work_function_eV": 3.79}, "fit": "2 cells of LaSn₃(111) on 2 of CuScS₂(11-20), with [10-1] along [1-100], in 77.2 Å² and 136 atoms; the film is strained by +2.2% and −4.6% in the plane and +1.1% along its normal", "values": {"electron_barrier_eV": 0.74, "hole_barrier_eV": 1.11, "work_of_separation_J_per_m2": 0.86, "shortest_distance_across_A": 2.63, "interface_dipole_eV": -0.55}, "standard_errors": {}, "definitions": {"electron_barrier_eV": "The substrate's conduction edge less the Fermi level.", "hole_barrier_eV": "The Fermi level less the substrate's valence edge.", "work_of_separation_J_per_m2": "The energy to part the interface into two relaxed slabs, with the film still strained.", "shortest_distance_across_A": "The shortest distance between an atom of the substrate and one of the film.", "interface_dipole_eV": "How far joining raises the film's levels against the substrate's, from where a common vacuum level puts them."}, "search": ["the learned potential PET-MAD, with D3's dispersion, relaxed 32 placings, and has a work of separation of 0.94 J/m² for this one", "CuScS₂ ends, before relaxing and in one cell of its face, in CuScS₂, CuScS₂ at 1.9 Å", "LaSn₃ ends, before relaxing and in one cell of its face, in LaSn₃, LaSn₃ at 2.8 Å"], "other_endings": [], "bonding": "shortest distance across 2.63 Å (Sn–Cu, the film's atom first); contacts within 1.17 times their covalent radii and 0.7 Å of both atoms' shortest: Sn–Cu 2.6 per nm² at 2.63–2.65 Å, Sn–S 3.9 per nm² at 2.77–2.83 Å, La–S 2.6 per nm² at 2.83–3.26 Å, Sn–Sc 6.5 per nm² at 3.12–3.44 Å, La–Cu 1.3 per nm² at 3.28 Å, La–Sc 1.3 per nm² at 3.62 Å", "structure": {"cell_A": [[0.0, 6.451, 0.0], [-11.965, 0.0, 0.0], [0.0, 0.0, 48.0]], "symbols": "Cu Sc S S Cu Sc S S Cu Sc S S Cu Sc S S Cu Sc S S Cu Sc S S Cu Sc S S Cu Sc S S Cu Sc S S Cu Sc S S Cu Sc S S Cu Sc S S Cu Sc S S Cu Sc S S Cu Sc S S Cu Sc S S Cu Sc S S Cu Sc S S Cu Sc S S Cu Sc S S Cu Sc S S Cu Sc S S Cu Sc S S Cu Sc S S La Sn Sn Sn La Sn Sn Sn La Sn Sn Sn La Sn Sn Sn La Sn Sn Sn La Sn Sn Sn La Sn Sn Sn La Sn Sn Sn La Sn Sn Sn La Sn Sn Sn", "substrate_atoms": 96, "positions_from_the_learned_potential_A": [[-11.73, 3.69, 7.54], [-2.44, 1.04, 7.33], [-3.74, 3.06, 6.88], [-1.03, 5.47, 6.95], [-0.11, 6.39, 8.83], [-2.48, 4.26, 8.71], [-3.84, 6.4, 8.97], [-0.86, 2.17, 8.88], [-0.04, 3.25, 10.77], [-2.45, 1.07, 10.81], [-3.77, 3.23, 10.73], [-0.93, 5.38, 10.76], [-0.07, 0.0, 12.61], [-2.45, 4.3, 12.61], [-3.8, 0.0, 12.61], [-0.9, 2.15, 12.61], [-0.07, 3.23, 14.47], [-2.45, 1.08, 14.47], [-3.8, 3.23, 14.47], [-0.9, 5.38, 14.47], [-0.07, 0.0, 16.33], [-2.45, 4.3, 16.33], [-3.8, 0.0, 16.33], [-0.9, 2.15, 16.33], [-0.07, 3.23, 18.19], [-2.45, 1.08, 18.19], [-3.8, 3.23, 18.19], [-0.9, 5.38, 18.19], [-0.07, 0.0, 20.06], [-2.45, 4.3, 20.06], [-3.8, 0.0, 20.06], [-0.9, 2.15, 20.06], [-0.07, 3.23, 21.92], [-2.45, 1.08, 21.92], [-3.8, 3.23, 21.92], [-0.9, 5.38, 21.92], [-0.06, 0.02, 23.76], [-2.45, 4.31, 23.75], [-3.77, 0.02, 23.78], [-0.89, 2.16, 23.78], [-0.04, 3.24, 25.64], [-2.43, 1.11, 25.66], [-3.75, 3.25, 25.66], [-0.88, 5.4, 25.65], [-0.15, 6.38, 27.6], [-2.36, 4.35, 27.42], [-3.86, 6.42, 27.4], [-0.88, 2.17, 27.47], [-5.75, 3.69, 7.54], [-8.43, 1.04, 7.33], [-9.72, 3.06, 6.88], [-7.01, 5.47, 6.95], [-6.09, 6.39, 8.83], [-8.47, 4.26, 8.71], [-9.82, 6.4, 8.97], [-6.84, 2.17, 8.88], [-6.02, 3.25, 10.77], [-8.43, 1.07, 10.81], [-9.75, 3.23, 10.73], [-6.91, 5.38, 10.76], [-6.05, 0.0, 12.61], [-8.44, 4.3, 12.61], [-9.78, 0.0, 12.61], [-6.88, 2.15, 12.61], [-6.05, 3.23, 14.47], [-8.44, 1.08, 14.47], [-9.78, 3.23, 14.47], [-6.88, 5.38, 14.47], [-6.05, 0.0, 16.33], [-8.44, 4.3, 16.33], [-9.78, 0.0, 16.33], [-6.88, 2.15, 16.33], [-6.05, 3.23, 18.19], [-8.44, 1.08, 18.19], [-9.78, 3.23, 18.19], [-6.88, 5.38, 18.19], [-6.05, 0.0, 20.06], [-8.44, 4.3, 20.06], [-9.78, 0.0, 20.06], [-6.88, 2.15, 20.06], [-6.05, 3.23, 21.92], [-8.44, 1.08, 21.92], [-9.78, 3.23, 21.92], [-6.88, 5.38, 21.92], [-6.01, 0.04, 23.72], [-8.43, 4.29, 23.73], [-9.77, 6.44, 23.8], [-6.91, 2.15, 23.78], [-5.99, 3.25, 25.57], [-8.46, 1.05, 25.7], [-9.75, 3.21, 25.68], [-6.82, 5.41, 25.58], [-6.12, 6.4, 27.55], [-8.18, 4.28, 27.29], [-9.83, 6.23, 27.59], [-6.82, 2.16, 27.38], [-11.7, 1.02, 40.92], [-2.73, 5.83, 41.11], [-0.15, 4.24, 41.11], [-2.74, 2.65, 41.12], [-3.94, 1.02, 38.25], [-0.92, 2.64, 38.34], [-3.7, 4.25, 38.38], [-0.92, 5.85, 38.33], [-1.95, 4.25, 35.57], [-10.93, 5.86, 35.57], [-1.95, 1.02, 35.57], [-10.93, 2.64, 35.57], [-11.96, 0.98, 32.77], [-2.98, 5.88, 32.82], [-11.95, 4.22, 32.91], [-2.99, 2.63, 32.82], [-4.2, 0.93, 30.05], [-1.16, 2.66, 30.17], [-3.85, 4.14, 30.15], [-1.18, 5.78, 29.98], [-5.72, 4.24, 40.92], [-8.72, 2.6, 41.11], [-6.13, 1.01, 41.11], [-8.72, 5.88, 41.12], [-9.92, 4.25, 38.25], [-6.91, 5.87, 38.34], [-9.68, 1.02, 38.38], [-6.9, 2.63, 38.33], [-7.93, 1.02, 35.57], [-4.94, 2.64, 35.57], [-7.93, 4.25, 35.57], [-4.94, 5.86, 35.57], [-5.95, 4.28, 32.82], [-8.96, 2.66, 32.83], [-5.94, 1.04, 32.9], [-8.95, 5.85, 32.84], [-10.22, 4.33, 30.16], [-7.08, 5.7, 29.91], [-9.69, 1.06, 30.07], [-7.2, 2.62, 30.09]], "relaxed_positions_A": [[-11.73, 3.69, 7.54], [-2.44, 1.04, 7.33], [-3.74, 3.06, 6.88], [-1.03, 5.47, 6.95], [-0.11, 6.39, 8.83], [-2.48, 4.26, 8.71], [-3.84, 6.4, 8.97], [-0.86, 2.17, 8.88], [-0.04, 3.25, 10.77], [-2.45, 1.07, 10.81], [-3.77, 3.23, 10.73], [-0.93, 5.38, 10.76], [-0.07, 0.0, 12.61], [-2.45, 4.3, 12.61], [-3.8, 0.0, 12.61], [-0.9, 2.15, 12.61], [-0.07, 3.23, 14.47], [-2.45, 1.08, 14.47], [-3.8, 3.23, 14.47], [-0.9, 5.38, 14.47], [-0.07, 0.0, 16.33], [-2.45, 4.3, 16.33], [-3.8, 0.0, 16.33], [-0.9, 2.15, 16.33], [-0.07, 3.23, 18.19], [-2.45, 1.08, 18.19], [-3.8, 3.23, 18.19], [-0.9, 5.38, 18.19], [-0.07, 0.0, 20.06], [-2.45, 4.3, 20.06], [-3.8, 0.0, 20.06], [-0.9, 2.15, 20.06], [-0.07, 3.23, 21.92], [-2.45, 1.08, 21.92], [-3.8, 3.23, 21.92], [-0.9, 5.38, 21.92], [-0.06, 0.02, 23.76], [-2.44, 4.31, 23.76], [-3.78, 0.01, 23.77], [-0.88, 2.17, 23.78], [-0.04, 3.25, 25.67], [-2.43, 1.1, 25.66], [-3.75, 3.25, 25.66], [-0.87, 5.4, 25.64], [-0.14, 6.36, 27.61], [-2.35, 4.35, 27.43], [-3.86, 6.41, 27.38], [-0.89, 2.15, 27.46], [-5.75, 3.69, 7.54], [-8.43, 1.04, 7.33], [-9.72, 3.06, 6.88], [-7.01, 5.47, 6.95], [-6.09, 6.39, 8.83], [-8.47, 4.26, 8.71], [-9.82, 6.4, 8.97], [-6.84, 2.17, 8.88], [-6.02, 3.25, 10.77], [-8.43, 1.07, 10.81], [-9.75, 3.23, 10.73], [-6.91, 5.38, 10.76], [-6.05, 0.0, 12.61], [-8.44, 4.3, 12.61], [-9.78, 0.0, 12.61], [-6.88, 2.15, 12.61], [-6.05, 3.23, 14.47], [-8.44, 1.08, 14.47], [-9.78, 3.23, 14.47], [-6.88, 5.38, 14.47], [-6.05, 0.0, 16.33], [-8.44, 4.3, 16.33], [-9.78, 0.0, 16.33], [-6.88, 2.15, 16.33], [-6.05, 3.23, 18.19], [-8.44, 1.08, 18.19], [-9.78, 3.23, 18.19], [-6.88, 5.38, 18.19], [-6.05, 0.0, 20.06], [-8.44, 4.3, 20.06], [-9.78, 0.0, 20.06], [-6.88, 2.15, 20.06], [-6.05, 3.23, 21.92], [-8.44, 1.08, 21.92], [-9.78, 3.23, 21.92], [-6.88, 5.38, 21.92], [-6.02, 0.04, 23.72], [-8.43, 4.28, 23.75], [-9.77, 6.44, 23.79], [-6.9, 2.15, 23.77], [-5.98, 3.26, 25.57], [-8.46, 1.03, 25.71], [-9.75, 3.19, 25.68], [-6.82, 5.41, 25.58], [-6.12, 6.37, 27.55], [-8.17, 4.25, 27.3], [-9.83, 6.19, 27.58], [-6.81, 2.15, 27.36], [-11.81, 1.03, 41.02], [-2.84, 5.84, 41.22], [-0.25, 4.25, 41.22], [-2.85, 2.67, 41.23], [-4.04, 1.03, 38.36], [-1.03, 2.66, 38.44], [-3.8, 4.26, 38.49], [-1.03, 5.87, 38.44], [-2.06, 4.26, 35.67], [-11.03, 5.87, 35.67], [-2.06, 1.04, 35.67], [-11.03, 2.65, 35.67], [-12.02, 0.97, 32.86], [-3.08, 5.93, 32.91], [-12.02, 4.22, 32.99], [-3.04, 2.67, 32.84], [-4.19, 0.89, 30.03], [-1.12, 2.68, 30.17], [-3.8, 4.12, 30.18], [-1.15, 5.79, 29.98], [-5.82, 4.26, 41.02], [-8.82, 2.62, 41.22], [-6.23, 1.03, 41.22], [-8.83, 5.89, 41.23], [-10.03, 4.26, 38.36], [-7.01, 5.88, 38.44], [-9.78, 1.03, 38.49], [-7.01, 2.64, 38.44], [-8.04, 1.04, 35.67], [-5.05, 2.65, 35.67], [-8.04, 4.26, 35.67], [-5.05, 5.87, 35.67], [-6.01, 4.29, 32.92], [-8.98, 2.6, 32.87], [-6.02, 1.05, 32.94], [-9.03, 5.84, 32.97], [-10.21, 4.41, 30.28], [-7.09, 5.76, 29.93], [-9.68, 1.12, 29.99], [-7.19, 2.67, 30.12]], "largest_force_eV_per_A": 0.039}, "run_times": ["structure search with the learned potential PET-MAD and D3 (136 atoms): 198 s on 16 vCPUs (Intel Xeon).", "r²SCAN+rVV10 potentials and edges of a bulk crystal in our DFT code (4 atoms): 6 s on 16 vCPUs (AMD EPYC).", "HSE06 band edges of a bulk crystal in our DFT code (4 atoms): 11 s on 16 vCPUs (Intel Xeon).", "r²SCAN+rVV10 relaxation of a slab in our DFT code, 3 runs (40 to 136 atoms): 83 to 818 s each on 16 vCPUs (Intel Xeon).", "r²SCAN+rVV10 single point of a slab in our DFT code (136 atoms): 607 s on 60 vCPUs (Intel Xeon).", "r²SCAN+rVV10 single point of a slab in our DFT code, 2 runs (40 to 96 atoms): 103 to 130 s each on 16 vCPUs (AMD EPYC, Intel Xeon)."]}